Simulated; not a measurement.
{"formula": "Nb2V3Al", "space_group": "P6_3/mmc", "property": "Bader charges", "method": {"name": "r²SCAN, with Bader's analysis of the density", "program": "our DFT code", "known_error": "In our tests on over 100 crystals, our DFT code's and VASP's mean charges of an element differed by 0.01 e in the median, and by about 0.3 e at most, in perchlorates, where our DFT code's match a calculation with all the electrons."}, "notes": ["A Bader charge is not an oxidation state: in a salt it's usually smaller, and in an alloy it also counts how the atoms share the space.", "Our own script averages the atoms' charges, and gives any maximum of the density on a bond between two like atoms of a non-metal or metalloid to those atoms.", "Electrons between the atoms, as in an electride, count as an atom's unless the density has a maximum there."], "values": {"mean_charges_e": {"Nb": 0.34, "V": -0.14, "Al": -0.26}, "mean_basin_volumes_Å3": {"Nb": 17.5, "V": 13.9, "Al": 14.3}}, "structure": {"cell": {"a": 4.911, "c": 8.721}, "sites": [["Nb", "4f", "1/3", "2/3", 0.0615], ["V", "6h", 0.8288, 0.6576, 0.25], ["Al", "2a", 0, 0, 0]], "relaxed_in": "r²SCAN", "starting_structure": "a guess, made by putting other elements into another crystal's structure, and relaxing or resizing it with learned potentials"}, "ground_state": {"method": "r²SCAN", "program": "our DFT code", "energy_above_hull_meV_per_atom": 77, "magnetic_order": "none"}, "run_times": {"this_property": ["Our DFT code, r²SCAN single point with Bader charges (12 atoms, 600 k-points): 32 s on 4 vCPUs (AMD EPYC)."]}}